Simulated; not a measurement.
{"material": "P4/mbm V₃B₂(100) on P3₁21 GeO₂(10-10)", "family": "metals on semiconductors and insulators", "design": {"substrate": "GeO2 P3_121", "film": "V3B2", "fit": 1}, "method": "One abrupt interface between two stoichiometric slabs in vacuum, at 0 K, with the film strained to the substrate. Indices are on the axes of each space group's standard setting. Each crystal was relaxed beforehand in r²SCAN+rVV10 in VASP. The learned potential PET-MAD ranked its faces and endings, and with D3 chose the arrangement, and but for magnetic metals and some other magnets set the film's thinning and inner displacements and each slab's far face, which DFT holds as they are. r²SCAN+rVV10 in our DFT code (PAW, 480 eV, dipole correction) relaxed up to 6 Å on each side of the interface, and the same atoms of each slab alone, for up to three pairs of endings. The values are those of the pair with the highest work of separation less the cost of its two cuts, which is the potential's less what the bare slabs gain in DFT. Band edges are those of the unstrained bulk crystals in HSE06, plus any spin–orbit shift from r²SCAN in VASP, lined up by the atoms' potentials in each slab's middle, and followed to the interface along any field there.", "check_against_measurements": {"summary": "The barriers were compared with published measurements on 249 pairs, whatever face was measured and with a pair's two barriers related by its measured gap, and were 0.45 eV off for electrons and 0.53 for holes (root mean square), with the largest misses on wide gaps. Their differences between two substrates under one metal beat predicting none, though for electrons only narrowly without the gaps of over 5 eV, but those between two metals on one substrate didn't: they were 0.44 eV off against 0.38, though 70% of those measured at 0.2 eV or more had the right sign. The works were compared with those of 62 pairs, mostly from liquid drops on ceramics or glass and then raised by 28% (the median by which the solid metals' calculated surface energies exceed their liquids' measured surface tensions), and were 0.76 J/m² too high on average, most of all on nitrides, SiC and diamond, and their differences were worse than predicting none (1.04 against 0.54 J/m²). The dipole is unchecked. Where two metals' barriers were calculated to differ by 0.65 eV or more, the measured difference was typically a third of that, so a ranking of metals is the calculation's, and may not hold in real contacts. The 25 electron barriers that were calculated at 0.6 eV or less, with 1.5 eV or more for holes, were 0.5 eV too low on average. About a fifth of the library was added after this comparison: most of its magnets, ordered alloys and semimetals, every crystal of over 24 atoms, and those with Pr, Nd or a noble gas. Eleven electron barriers with those metals, seven of them Cr's, were then 0.77 eV off, or 0.43 without Cr on BN, which was 2.2 eV too low. Three more were stopped unfinished.", "properties": {"electron barrier": {"bar": "missed, with an error in a change of substrate of 0.63 eV, against a bar of 0.40 and 1.31 for predicting no change", "least_change_taken_as_resolved": "0.65 eV"}, "hole barrier": {"bar": "missed, with an error in a change of substrate of 0.80 eV, against a bar of 0.40 and 1.71 for predicting no change", "least_change_taken_as_resolved": "0.8 eV"}}, "failed": {"a barrier's change between two metals on one substrate": "an error of 0.44 eV, against a bar of 0.40 and 0.38 for predicting no change", "work of separation": "an error in a change of 1.04 J/m², against a bar of 0.45 and 0.54 for predicting no change"}}, "known_limit": "Against measurements of liquid metals on crystals with a gap, this method's works of separation did worse than predicting no change. They are those of ideal, clean faces, and can be many times the measured ones, above all on diamond, SiC and nitrides.", "warnings": ["Nothing tests how far the two crystals would react in time, or whether this interface could be grown. Other faces, endings or oxygen contents can give very different values."], "caution": "Some of these results are doubtful; see the notes after them.", "substrate": {"formula": "GeO2", "space_group": "P3_121", "lattice_lengths_A": [4.927, 4.927, 5.651], "face": "(10-10)", "cells_in_the_ending": 1, "outer_planes_before_relaxing": "O, GeO at 0.5 Å, GeO at 1.2 Å, O at 1.6 Å", "on_the_relaxed_bare_face": "each element's outermost atom lies at a depth of 0.0 Å for O and 0.6 Å for Ge", "hse06_gap_eV": 5.43, "r2scan_rvv10_gap_without_spin_orbit_coupling_eV": 4.14, "spin_orbit_coupling_included": true, "bare_ionisation_energy_eV": 10.18, "bare_electron_affinity_eV": 4.75}, "film": {"formula": "V3B2", "space_group": "P4/mbm", "lattice_lengths_A": [5.698, 5.698, 3.003], "face": "(100)", "cells_in_the_ending": 1, "outer_planes_before_relaxing": "V, B at 0.6 Å, V at 1.0 Å, V at 1.8 Å", "on_the_relaxed_bare_face": "each element's outermost atom lies at a depth of 0.0 Å for V and 0.7 Å for B", "note": "The lattice lengths are the unstrained crystal's, and the bare levels the strained film's.", "bare_work_function_eV": 3.61}, "fit": "5 cells of V₃B₂(100) on 3 of GeO₂(10-10), with [010] along [0001], in 83.5 Å² and 235 atoms; the film is strained by −0.8% and −1.5% in the plane and +0.6% along its normal", "values": {"electron_barrier_eV": 0.89, "hole_barrier_eV": 4.54, "work_of_separation_J_per_m2": 4.0, "shortest_distance_across_A": 1.85, "interface_dipole_eV": -2.03}, "standard_errors": {"work_of_separation_J_per_m2": 0.14, "electron_barrier_eV": 0.03, "hole_barrier_eV": 0.03, "interface_dipole_eV": 0.32, "shortest_distance_across_A": 0.03}, "definitions": {"electron_barrier_eV": "The substrate's conduction edge less the Fermi level.", "hole_barrier_eV": "The Fermi level less the substrate's valence edge.", "work_of_separation_J_per_m2": "The energy to part the interface into two relaxed slabs, with the film still strained.", "shortest_distance_across_A": "The shortest distance between an atom of the substrate and one of the film.", "interface_dipole_eV": "How far joining raises the film's levels against the substrate's, from where a common vacuum level puts them.", "standard_errors": "Rough allowances for tied endings, a field in a slab, charge in r²SCAN's bands or a semimetal's gap on the k-mesh. They aren't statistical, and leave out the method's own error."}, "search": ["the learned potential PET-MAD, with D3's dispersion, relaxed 96 placings of 6 pairs of endings, and has a work of separation of 3.83 J/m² for this one", "GeO₂ ends, before relaxing and in one cell of its face, in O, GeO at 0.5 Å, GeO at 1.2 Å, O at 1.6 Å", "V₃B₂ ends, before relaxing and in one cell of its face, in V, B at 0.6 Å, V at 1.0 Å, V at 1.8 Å"], "other_endings": ["in the same DFT with V₃B₂ ending in V, B at 0.4 Å, V at 1.0 Å, B at 1.6 Å, which ranks 0.42 J/m² behind: electron barrier 0.84 eV, hole barrier 4.60 eV, dipole −1.38 eV and work of separation 3.71 J/m², with a bare work function of 4.21 eV for V₃B₂ and V–O nearest across (its joined cell's furthest atom, of O, moved 1.73 Å; less sure, for states deep in a bare slab's gap, a rearranged joined cell, a rearranged bare slab and the start of a reaction or of mixing)", "in the same DFT with V₃B₂ ending in B, V at 0.4 Å, V at 1.2 Å, B at 1.6 Å, which ranks 0.75 J/m² behind: electron barrier 0.65 eV, hole barrier 4.78 eV, dipole −0.74 eV and work of separation 3.27 J/m², with a bare work function of 4.66 eV for V₃B₂ and B–O nearest across (its joined cell's furthest atom, of O, moved 1.73 Å; less sure, for states deep in a bare slab's gap, a rearranged joined cell, a rearranged bare slab and the start of a reaction or of mixing)", "another pair of endings ties with the first, in this ranking or in the potential's alone, so its values could have come first"], "bonding": "shortest distance across 1.85 Å (V–O, the film's atom first); contacts within 1.17 times their covalent radii and 0.7 Å of both atoms' shortest: V–O 16.8 per nm² at 1.85–2.32 Å, B–Ge 6.0 per nm² at 1.97–2.13 Å, V–Ge 4.8 per nm² at 2.54–2.63 Å", "structure": {"cell_A": [[0.0, 5.651, 0.0], [-14.782, 0.0, 0.0], [0.0, 0.0, 44.8]], "symbols": "O Ge O O O Ge Ge O O O Ge O O O Ge Ge O O O Ge O O O Ge Ge O O O Ge O O O Ge Ge O O O Ge O O O Ge Ge O O O Ge O O O Ge Ge O O O Ge O O O Ge Ge O O O Ge O O O Ge Ge O O O Ge O O O Ge Ge O O O Ge O O O Ge Ge O O O Ge O O O Ge Ge O O O Ge O O O Ge Ge O O O Ge O O O Ge Ge O O O Ge O O O Ge Ge O O O Ge O O O Ge Ge O O B V V B V B V V B V B V V B V B V V B V B V V B V B V V B V B V V B V B V V B V B V V B V B V V B V B V V B V B V V B V B V V B V B V V B V B V V B V B V V B V B V V B V B V V B V B V V B V B V V B V", "substrate_atoms": 135, "positions_from_the_learned_potential_A": [[-6.41, 0.48, 6.71], [-10.64, 1.82, 7.62], [-5.86, 3.28, 6.68], [-8.99, 1.38, 7.97], [-8.13, 4.32, 8.09], [-6.49, 4.62, 7.6], [-8.94, 5.58, 8.98], [-5.63, 4.97, 9.14], [-6.39, 2.23, 9.16], [-8.24, 0.4, 10.49], [-7.2, 1.8, 10.64], [-8.15, 3.22, 10.98], [-6.1, 1.4, 11.94], [-5.49, 4.26, 12.29], [-8.75, 3.77, 12.53], [-6.29, 0.0, 12.98], [-7.95, 5.16, 13.22], [-8.56, 2.37, 13.57], [-5.66, 0.49, 14.54], [-9.59, 1.88, 14.89], [-5.66, 3.28, 15.24], [-8.56, 1.4, 16.21], [-7.95, 4.26, 16.56], [-6.29, 3.77, 16.79], [-8.75, 0.0, 17.25], [-5.49, 5.16, 17.48], [-6.1, 2.37, 17.84], [-8.13, 0.49, 18.8], [-7.13, 1.88, 19.16], [-8.13, 3.28, 19.51], [-6.1, 1.4, 20.47], [-5.49, 4.26, 20.83], [-8.75, 3.77, 21.06], [-6.29, 5.65, 21.5], [-7.93, 5.13, 21.8], [-8.64, 2.39, 22.15], [-5.67, 0.42, 23.1], [-9.71, 1.87, 23.41], [-5.88, 3.16, 23.75], [-8.79, 1.58, 24.84], [-7.72, 4.72, 25.75], [-6.17, 4.12, 25.15], [-8.91, 0.64, 26.35], [-4.9, 5.07, 25.9], [-6.08, 2.94, 26.64], [-1.49, 0.48, 6.71], [-5.71, 1.82, 7.62], [-0.94, 3.28, 6.68], [-4.06, 1.38, 7.97], [-3.21, 4.32, 8.09], [-1.56, 4.62, 7.6], [-4.01, 5.58, 8.98], [-0.71, 4.97, 9.14], [-1.47, 2.23, 9.16], [-3.31, 0.4, 10.49], [-2.27, 1.8, 10.64], [-3.22, 3.22, 10.98], [-1.17, 1.4, 11.94], [-0.56, 4.26, 12.29], [-3.83, 3.77, 12.53], [-1.36, 0.0, 12.98], [-3.02, 5.16, 13.22], [-3.63, 2.37, 13.57], [-0.74, 0.49, 14.54], [-4.66, 1.88, 14.89], [-0.74, 3.28, 15.24], [-3.63, 1.4, 16.21], [-3.02, 4.26, 16.56], [-1.36, 3.77, 16.79], [-3.83, 0.0, 17.25], [-0.56, 5.16, 17.48], [-1.17, 2.37, 17.84], [-3.2, 0.49, 18.8], [-2.2, 1.88, 19.16], [-3.2, 3.28, 19.51], [-1.17, 1.4, 20.47], [-0.56, 4.26, 20.83], [-3.83, 3.77, 21.06], [-1.35, 0.0, 21.49], [-2.99, 5.12, 21.81], [-3.71, 2.37, 22.11], [-0.68, 0.49, 23.05], [-4.71, 1.85, 23.45], [-0.8, 3.31, 23.75], [-3.63, 1.59, 24.77], [-2.49, 4.57, 25.89], [-0.88, 4.4, 25.1], [-3.43, 0.68, 26.29], [-0.44, 0.38, 25.57], [-0.29, 3.29, 26.51], [-11.34, 0.48, 6.71], [-0.78, 1.82, 7.62], [-10.79, 3.28, 6.68], [-13.92, 1.38, 7.97], [-13.06, 4.32, 8.09], [-11.41, 4.62, 7.6], [-13.87, 5.58, 8.98], [-10.56, 4.97, 9.14], [-11.32, 2.23, 9.16], [-13.17, 0.4, 10.49], [-12.13, 1.8, 10.64], [-13.08, 3.22, 10.98], [-11.02, 1.4, 11.94], [-10.41, 4.26, 12.29], [-13.68, 3.77, 12.53], [-11.22, 0.0, 12.98], [-12.88, 5.16, 13.22], [-13.49, 2.37, 13.57], [-10.59, 0.49, 14.54], [-14.52, 1.88, 14.89], [-10.59, 3.28, 15.24], [-13.49, 1.4, 16.21], [-12.88, 4.26, 16.56], [-11.22, 3.77, 16.79], [-13.68, 0.0, 17.25], [-10.41, 5.16, 17.48], [-11.02, 2.37, 17.84], [-13.06, 0.49, 18.8], [-12.06, 1.88, 19.16], [-13.06, 3.28, 19.51], [-11.02, 1.4, 20.47], [-10.41, 4.26, 20.83], [-13.68, 3.77, 21.06], [-11.23, 5.64, 21.48], [-12.87, 5.13, 21.8], [-13.53, 2.36, 22.09], [-10.63, 0.42, 23.07], [-14.5, 1.91, 23.47], [-10.89, 3.19, 23.65], [-13.25, 1.81, 24.73], [-13.05, 4.71, 25.3], [-11.49, 3.91, 25.08], [-13.55, 0.69, 26.11], [-10.27, 4.9, 25.91], [-11.76, 2.94, 26.64], [-13.43, 1.54, 38.12], [-0.12, 0.05, 37.89], [-0.12, 2.82, 37.18], [-13.43, 4.47, 36.75], [-13.43, 0.97, 36.07], [-13.43, 3.16, 35.52], [-0.12, 4.79, 35.07], [-0.12, 1.99, 34.27], [-13.43, 0.34, 33.88], [-13.43, 3.79, 33.26], [-13.43, 1.59, 32.6], [-0.12, 5.61, 32.24], [-0.12, 2.79, 31.4], [-13.42, 4.42, 31.01], [-13.44, 0.98, 30.34], [-13.42, 3.15, 29.67], [-0.14, 4.8, 29.38], [-0.16, 2.0, 28.53], [-13.42, 0.27, 28.15], [-13.41, 3.82, 27.41], [-1.6, 1.54, 38.12], [-3.08, 0.05, 37.89], [-3.08, 2.82, 37.18], [-1.6, 4.47, 36.75], [-1.6, 0.97, 36.07], [-1.6, 3.16, 35.52], [-3.08, 4.79, 35.07], [-3.08, 1.99, 34.27], [-1.6, 0.34, 33.88], [-1.6, 3.79, 33.26], [-1.6, 1.6, 32.62], [-3.08, 5.61, 32.25], [-3.08, 2.78, 31.43], [-1.6, 4.42, 31.05], [-1.6, 0.99, 30.43], [-1.61, 3.14, 29.74], [-3.1, 4.78, 29.45], [-3.09, 1.95, 28.51], [-1.62, 0.31, 28.4], [-1.76, 3.88, 27.6], [-4.56, 1.54, 38.12], [-6.04, 0.05, 37.89], [-6.04, 2.82, 37.18], [-4.56, 4.47, 36.75], [-4.56, 0.97, 36.07], [-4.56, 3.16, 35.52], [-6.03, 4.79, 35.07], [-6.04, 1.99, 34.27], [-4.56, 0.34, 33.88], [-4.56, 3.79, 33.26], [-4.56, 1.6, 32.63], [-6.04, 5.61, 32.25], [-6.04, 2.78, 31.42], [-4.57, 4.41, 31.06], [-4.56, 0.98, 30.44], [-4.57, 3.13, 29.73], [-6.04, 4.78, 29.39], [-6.04, 1.97, 28.54], [-4.56, 0.33, 28.41], [-4.63, 3.93, 27.52], [-7.51, 1.54, 38.12], [-8.99, 0.05, 37.89], [-8.99, 2.82, 37.18], [-7.51, 4.47, 36.75], [-7.51, 0.97, 36.07], [-7.51, 3.16, 35.52], [-8.99, 4.79, 35.07], [-8.99, 1.99, 34.27], [-7.51, 0.34, 33.88], [-7.51, 3.79, 33.26], [-7.51, 1.6, 32.63], [-8.99, 5.61, 32.25], [-8.99, 2.78, 31.43], [-7.51, 4.41, 31.06], [-7.51, 0.98, 30.43], [-7.5, 3.13, 29.74], [-8.98, 4.78, 29.45], [-8.98, 1.95, 28.54], [-7.51, 0.31, 28.37], [-7.56, 3.87, 27.54], [-10.47, 1.54, 38.12], [-11.95, 0.05, 37.89], [-11.95, 2.82, 37.18], [-10.47, 4.47, 36.75], [-10.47, 0.97, 36.07], [-10.47, 3.16, 35.52], [-11.95, 4.79, 35.07], [-11.95, 1.99, 34.27], [-10.47, 0.34, 33.88], [-10.47, 3.79, 33.26], [-10.47, 1.6, 32.63], [-11.95, 5.61, 32.24], [-11.95, 2.78, 31.4], [-10.48, 4.42, 31.05], [-10.47, 0.99, 30.45], [-10.46, 3.14, 29.74], [-11.92, 4.8, 29.37], [-11.91, 1.98, 28.51], [-10.45, 0.35, 28.42], [-10.39, 3.92, 27.6]], "relaxed_positions_A": [[-6.41, 0.48, 6.71], [-10.64, 1.82, 7.62], [-5.86, 3.28, 6.68], [-8.99, 1.38, 7.97], [-8.13, 4.32, 8.09], [-6.49, 4.62, 7.6], [-8.94, 5.58, 8.98], [-5.63, 4.97, 9.14], [-6.39, 2.23, 9.16], [-8.24, 0.4, 10.49], [-7.2, 1.8, 10.64], [-8.15, 3.22, 10.98], [-6.1, 1.4, 11.94], [-5.49, 4.26, 12.29], [-8.75, 3.77, 12.53], [-6.29, 0.0, 12.98], [-7.95, 5.16, 13.22], [-8.56, 2.37, 13.57], [-5.66, 0.49, 14.54], [-9.59, 1.88, 14.89], [-5.66, 3.28, 15.24], [-8.56, 1.4, 16.21], [-7.95, 4.26, 16.56], [-6.29, 3.77, 16.79], [-8.75, 0.0, 17.25], [-5.49, 5.16, 17.48], [-6.1, 2.37, 17.84], [-8.13, 0.49, 18.8], [-7.13, 1.88, 19.16], [-8.13, 3.28, 19.51], [-6.1, 1.4, 20.47], [-5.49, 4.26, 20.83], [-8.75, 3.77, 21.06], [-6.27, 5.66, 21.52], [-7.92, 5.17, 21.73], [-8.67, 2.48, 22.24], [-5.52, 0.35, 23.09], [-9.86, 2.06, 23.48], [-5.9, 2.98, 23.7], [-9.16, 2.0, 25.07], [-7.61, 4.98, 25.25], [-6.09, 4.25, 24.87], [-9.13, 1.01, 26.59], [-4.6, 4.94, 25.46], [-6.2, 3.48, 26.65], [-1.49, 0.48, 6.71], [-5.71, 1.82, 7.62], [-0.94, 3.28, 6.68], [-4.06, 1.38, 7.97], [-3.21, 4.32, 8.09], [-1.56, 4.62, 7.6], [-4.01, 5.58, 8.98], [-0.71, 4.97, 9.14], [-1.47, 2.23, 9.16], [-3.31, 0.4, 10.49], [-2.27, 1.8, 10.64], [-3.22, 3.22, 10.98], [-1.17, 1.4, 11.94], [-0.56, 4.26, 12.29], [-3.83, 3.77, 12.53], [-1.36, 0.0, 12.98], [-3.02, 5.16, 13.22], [-3.63, 2.37, 13.57], [-0.74, 0.49, 14.54], [-4.66, 1.88, 14.89], [-0.74, 3.28, 15.24], [-3.63, 1.4, 16.21], [-3.02, 4.26, 16.56], [-1.36, 3.77, 16.79], [-3.83, 0.0, 17.25], [-0.56, 5.16, 17.48], [-1.17, 2.37, 17.84], [-3.2, 0.49, 18.8], [-2.2, 1.88, 19.16], [-3.2, 3.28, 19.51], [-1.17, 1.4, 20.47], [-0.56, 4.26, 20.83], [-3.83, 3.77, 21.06], [-1.37, -0.02, 21.44], [-3.01, 5.17, 21.75], [-3.65, 2.38, 22.14], [-0.61, 0.51, 22.95], [-4.58, 1.81, 23.54], [-0.68, 3.6, 23.5], [-3.48, 1.69, 24.88], [-1.89, 4.87, 25.51], [-0.49, 5.06, 24.5], [-3.28, 1.06, 26.6], [-0.43, 1.28, 25.09], [-0.07, 3.41, 26.67], [-11.34, 0.48, 6.71], [-0.78, 1.82, 7.62], [-10.79, 3.28, 6.68], [-13.92, 1.38, 7.97], [-13.06, 4.32, 8.09], [-11.41, 4.62, 7.6], [-13.87, 5.58, 8.98], [-10.56, 4.97, 9.14], [-11.32, 2.23, 9.16], [-13.17, 0.4, 10.49], [-12.13, 1.8, 10.64], [-13.08, 3.22, 10.98], [-11.02, 1.4, 11.94], [-10.41, 4.26, 12.29], [-13.68, 3.77, 12.53], [-11.22, 0.0, 12.98], [-12.88, 5.16, 13.22], [-13.49, 2.37, 13.57], [-10.59, 0.49, 14.54], [-14.52, 1.88, 14.89], [-10.59, 3.28, 15.24], [-13.49, 1.4, 16.21], [-12.88, 4.26, 16.56], [-11.22, 3.77, 16.79], [-13.68, 0.0, 17.25], [-10.41, 5.16, 17.48], [-11.02, 2.37, 17.84], [-13.06, 0.49, 18.8], [-12.06, 1.88, 19.16], [-13.06, 3.28, 19.51], [-11.02, 1.4, 20.47], [-10.41, 4.26, 20.83], [-13.68, 3.77, 21.06], [-11.2, 5.65, 21.52], [-12.86, 5.13, 21.79], [-13.6, 2.31, 22.04], [-10.6, 0.54, 23.05], [-14.54, 2.13, 23.53], [-11.08, 3.35, 23.43], [-13.11, 2.35, 24.72], [-13.52, 5.0, 25.05], [-11.99, 3.95, 24.82], [-13.95, 1.76, 26.27], [-10.85, 5.14, 25.48], [-12.06, 3.47, 26.68], [-13.54, 2.32, 37.98], [-0.24, 0.84, 37.75], [-0.24, 3.61, 37.04], [-13.54, 5.25, 36.61], [-13.54, 1.76, 35.93], [-13.54, 3.95, 35.38], [-0.24, 5.58, 34.94], [-0.24, 2.77, 34.14], [-13.54, 1.12, 33.75], [-13.54, 4.58, 33.12], [-13.54, 2.38, 32.47], [-0.24, 6.4, 32.09], [-0.24, 3.57, 31.28], [-13.54, 5.21, 30.89], [-13.54, 1.76, 30.25], [-13.52, 3.97, 29.6], [-0.25, 5.58, 29.22], [-0.24, 2.78, 28.56], [-13.51, 1.08, 28.07], [-13.51, 4.64, 27.34], [-1.72, 2.32, 37.98], [-3.2, 0.84, 37.75], [-3.2, 3.61, 37.04], [-1.72, 5.25, 36.61], [-1.72, 1.76, 35.93], [-1.72, 3.95, 35.38], [-3.2, 5.58, 34.94], [-3.2, 2.77, 34.14], [-1.72, 1.12, 33.75], [-1.72, 4.58, 33.12], [-1.72, 2.38, 32.48], [-3.2, 6.39, 32.08], [-3.2, 3.58, 31.28], [-1.72, 5.21, 30.89], [-1.74, 1.76, 30.25], [-1.72, 3.95, 29.62], [-3.2, 5.53, 29.25], [-3.2, 2.79, 28.5], [-1.74, 1.1, 28.07], [-1.67, 4.51, 27.31], [-4.67, 2.32, 37.98], [-6.15, 0.84, 37.75], [-6.15, 3.61, 37.04], [-4.67, 5.25, 36.61], [-4.67, 1.76, 35.93], [-4.67, 3.95, 35.38], [-6.15, 5.58, 34.94], [-6.15, 2.77, 34.14], [-4.67, 1.12, 33.75], [-4.67, 4.58, 33.12], [-4.67, 2.38, 32.48], [-6.15, 6.39, 32.1], [-6.15, 3.57, 31.28], [-4.69, 5.21, 30.88], [-4.67, 1.76, 30.25], [-4.71, 3.94, 29.59], [-6.16, 5.6, 29.2], [-6.17, 2.76, 28.42], [-4.69, 1.11, 28.11], [-4.72, 4.6, 27.31], [-7.63, 2.32, 37.98], [-9.11, 0.84, 37.75], [-9.11, 3.61, 37.04], [-7.63, 5.25, 36.61], [-7.63, 1.76, 35.93], [-7.63, 3.95, 35.38], [-9.11, 5.58, 34.94], [-9.11, 2.77, 34.14], [-7.63, 1.12, 33.75], [-7.63, 4.58, 33.12], [-7.63, 2.38, 32.48], [-9.11, 6.39, 32.1], [-9.1, 3.58, 31.3], [-7.62, 5.21, 30.89], [-7.64, 1.77, 30.25], [-7.61, 3.96, 29.59], [-9.1, 5.55, 29.33], [-9.1, 2.79, 28.53], [-7.67, 1.1, 28.1], [-7.71, 4.65, 27.18], [-10.59, 2.32, 37.98], [-12.07, 0.84, 37.75], [-12.07, 3.61, 37.04], [-10.59, 5.25, 36.61], [-10.59, 1.76, 35.93], [-10.59, 3.95, 35.38], [-12.06, 5.58, 34.94], [-12.07, 2.77, 34.14], [-10.59, 1.12, 33.75], [-10.59, 4.58, 33.12], [-10.58, 2.38, 32.49], [-12.07, 6.4, 32.1], [-12.06, 3.58, 31.29], [-10.59, 5.21, 30.91], [-10.57, 1.77, 30.27], [-10.59, 3.96, 29.61], [-12.04, 5.6, 29.25], [-12.04, 2.77, 28.5], [-10.54, 1.11, 28.14], [-10.59, 4.68, 27.25]], "largest_force_eV_per_A": 0.028}, "notes_on_the_results": {"warnings": ["Alone, the slab of GeO₂ has states deep in its gap, as a face that isn't fully reconstructed does. Its bare levels, the dipole and the work may therefore be far from a real surface's, and so may the line-up where the crystals hardly bond.", "The joined cell has rearranged, moving an atom of O in GeO₂ by 2.0 Å, and another search could end elsewhere.", "The crystals have begun to react or mix, and the values include that. These atoms have lost at least half of their shortest bonds to their own crystal, and are bonded to the other: 4 O of GeO₂ (from Ge to V) and 2 Ge of GeO₂ (from O to B).", "Alone, the slab of GeO₂ has rearranged, moving an atom of O by 1.8 Å, much as in the joined cell. Its bare levels are that slab's, and the work is measured against it."]}, "run_times": ["structure search with the learned potential PET-MAD and D3 (235 atoms): 1,326 s on 16 vCPUs (AMD EPYC).", "r²SCAN+rVV10 potentials and edges of a bulk crystal in our DFT code (9 atoms): 4 s on 16 vCPUs (AMD EPYC).", "HSE06 band edges of a bulk crystal in our DFT code (9 atoms): 9 s on 16 vCPUs (AMD EPYC).", "r²SCAN+rVV10 relaxation of a slab in our DFT code, 8 runs (100 to 235 atoms): 108 to 3,627 s each on 16 vCPUs (AMD EPYC, Intel Xeon).", "r²SCAN+rVV10 single point of a slab in our DFT code, 3 runs (235 atoms): 228 to 258 s each on 60 vCPUs (AMD EPYC, Intel Xeon).", "r²SCAN+rVV10 single point of a slab in our DFT code, 4 runs (100 to 135 atoms): 63 to 159 s each on 16 vCPUs (AMD EPYC, Intel Xeon)."]}